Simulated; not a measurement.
{"property": "energy of slip along a plane", "host": "NiAl", "host_structure": "B2", "slip": "slip by 1/2[1 -1 1] on (1 1 0)", "condition": "−3% of normal strain", "series": ["The slip by 1/2[1 -1 1] on (1 1 0) in B2 NiAl, by normal strain"], "definition": "It's the generalised stacking-fault energy: the excess over the perfect crystal, for each unit of area, as the crystal above a plane slips on that below. Its highest value is the unstable fault energy, and isn't a dislocation's Peierls barrier. On the straight path the atoms and the cell relax only along the normal. On the free path they also relax sideways, at right angles to the vector. No atom relaxes along the vector, and the plane keeps its smallest cell, so a lower route may exist. The strain lies along the normal, with the plane's lattice held. Every functional's energy is at r²SCAN's constant normal stress, and counts the work done against that, which is most of the strain's effect, so their agreement on it says little.", "method": "r²SCAN, with plane waves and PAW, in a leaning periodic cell of 22 atoms with no vacuum, and one slip plane in its 22 Å. The learned potential PET-MAD mapped 99 shifts, up to 0.9 Å to either side of the straight path, in the unstrained neutral crystal. Its lowest route gave the free path's starts. The plane waves faded out smoothly about a cutoff of 480 eV, with Gaussian smearing of 0.2 eV, and energies are taken to zero width. It was relaxed on 12×8×2 k-points, and its energy is on 20×14×2. The DFT code's search for lower electronic states ran on each final structure, and included magnetic ones. PBEsol, RPBE and LDA repeated the highest points and the end as single points on r²SCAN's structures, at 360, 360 and 360 eV. The structures were scaled by 0.999 for PBEsol, 1.018 for RPBE and 0.989 for LDA, which brings the pure host to that functional's own volume. There is no spin–orbit coupling, and no vibration or temperature. Neighbours are listed out to 3.03 Å, or to 1.22 times the nearest one's distance if that is more.", "known_errors": "The energy of slip hasn't been checked against measurements. Cells half as long again moved six curves' tops by 0.3% on average. A search on a wider grid, with about four times the points, found no lower unbroken path for any of 20 curves drawn at random. The effect of strain or of carriers hasn't been checked against measurements.", "geometry_r2SCAN": {"vector_in_the_printed_cells_ang": [-1.432, -2.025, 0.0], "its_length_ang": 2.48, "gap_between_the_atomic_planes_ang": 1.964}, "straight_path": {"highest_energy_mJ_per_m2": {"r2SCAN": 1115, "PBEsol": 1065, "RPBE": 955, "LDA": 1107}, "agreement": "The methods agree on the sign. They span 160, or 15% of their mean size.", "its_share_of_the_vector": 0.6, "steepest_slope_r2SCAN_GPa": 12.56, "curve_r2SCAN": {"share_of_the_vector": [0.1, 0.2, 0.3, 0.4, 0.5, 0.6, 0.7, 0.8, 0.9, 1.0], "energy_mJ_per_m2": [120, 399, 702, 940, 1071, 1115, 1086, 1020, 957, 927], "restoring_stress_GPa": [8.88, 12.54, 11.37, 7.59, 3.36, 0.03, -2.26, -2.88, -1.98, 0.0], "expansion_along_the_normal_ang": [0.01, 0.05, 0.1, 0.13, 0.15, 0.16, 0.15, 0.14, 0.12, 0.12], "shortest_distance_across_the_plane_ang": ["Ni–Al 2.38", "Ni–Al 2.37", "Al–Ni 2.40", "Al–Ni 2.44", "Ni–Ni 2.45", "Ni–Ni 2.42", "Ni–Ni 2.40", "Ni–Ni 2.40", "Ni–Ni 2.43", "Ni–Ni 2.49"]}, "at_the_highest_point_r2SCAN": {"on_the_coarser_mesh_mJ_per_m2": 1112, "nearest_inequivalent_atoms": [{"element": "Ni", "height_ang": -4.95, "neighbours_ang": "4 Al at 2.434, 4 Al at 2.480, 2 Ni at 2.813, 2 Ni at 2.830, 2 Ni at 2.864"}, {"element": "Ni", "height_ang": -3.0, "neighbours_ang": "2 Al at 2.395, 2 Al at 2.432, 4 Al at 2.480, 2 Ni at 2.813, 2 Ni at 2.827, 2 Ni at 2.864"}, {"element": "Al", "height_ang": -2.99, "neighbours_ang": "2 Ni at 2.427, 2 Ni at 2.433, 4 Ni at 2.480, 2 Al at 2.781, 2 Al at 2.832, 2 Al at 2.864"}, {"element": "Al", "height_ang": -1.08, "neighbours_ang": "2 Ni at 2.395, 4 Ni at 2.481, 1 Al at 2.511, 1 Ni at 2.546, 2 Al at 2.781, 2 Al at 2.864"}, {"element": "Ni", "height_ang": -1.03, "neighbours_ang": "1 Ni at 2.418, 2 Al at 2.427, 4 Al at 2.481, 1 Al at 2.546, 2 Ni at 2.827, 2 Ni at 2.864, 1 Ni at 3.021"}, {"element": "Ni", "height_ang": 1.08, "neighbours_ang": "1 Ni at 2.418, 2 Al at 2.427, 4 Al at 2.481, 1 Al at 2.546, 2 Ni at 2.827, 2 Ni at 2.864, 1 Ni at 3.021"}], "cell_ang": [[2.864, 0.0, 0.0], [0.0, 4.05, 0.0], [-0.859, 0.81, 21.763]], "atoms_ang": ["Ni 0.000 2.025 0.898", "Al 1.432 4.050 0.897", "Ni 0.000 4.050 2.857", "Al 1.432 2.025 2.865", "Ni 0.000 2.025 4.834", "Al 1.432 4.050 4.820", "Ni 0.000 4.050 6.787", "Al 1.432 2.025 6.801", "Ni 0.000 2.025 8.759", "Al 1.432 4.050 8.706", "Ni 2.005 2.835 10.870", "Al 0.573 0.810 10.923", "Ni 2.005 0.810 12.843", "Al 0.573 2.835 12.829", "Ni 2.005 2.835 14.795", "Al 0.573 0.810 14.809", "Ni 2.005 0.810 16.772", "Al 0.573 2.835 16.765", "Ni 2.005 2.835 18.731", "Al 0.573 0.810 18.733", "Ni 2.005 0.810 20.696", "Al 0.573 2.835 20.696"]}}, "free_path": {"highest_energy_mJ_per_m2": {"r2SCAN": 969, "PBEsol": 915, "RPBE": 821, "LDA": 943}, "agreement": "The methods agree on the sign. They span 148, or 16% of their mean size.", "its_share_of_the_vector": 0.47, "curve_r2SCAN": {"share_of_the_vector": [0.1, 0.2, 0.3, 0.4, 0.47, 0.5, 0.6, 0.7, 0.8, 0.9, 1.0], "energy_mJ_per_m2": [96.1, 359, 687, 924, 969, 960, 831, 678, 676, 832, 931], "restoring_stress_GPa": [7.47, 12.96, 12.5, 5.86, -0.19, -2.47, -7.06, -4.02, 3.97, 6.88, -0.01], "expansion_along_the_normal_ang": [0.0, 0.04, 0.09, 0.13, 0.14, 0.14, 0.12, 0.09, 0.08, 0.1, 0.12], "move_to_the_side_ang": [0.1, 0.13, 0.08, -0.05, -0.16, -0.21, -0.36, -0.44, -0.42, -0.26, 0.0], "shortest_distance_across_the_plane_ang": ["Ni–Al 2.42", "Al–Ni 2.43", "Al–Ni 2.43", "Al–Ni 2.41", "Al–Ni 2.39", "Ni–Al 2.38", "Ni–Al 2.38", "Ni–Al 2.40", "Al–Ni 2.50", "Ni–Ni 2.47", "Ni–Ni 2.49"]}, "at_the_highest_point_r2SCAN": {"on_the_coarser_mesh_mJ_per_m2": 968, "nearest_inequivalent_atoms": [{"element": "Ni", "height_ang": -4.97, "neighbours_ang": "1 Al at 2.426, 3 Al at 2.433, 4 Al at 2.480, 2 Ni at 2.820, 2 Ni at 2.828, 2 Ni at 2.864", "bader_charge_e": -2.02}, {"element": "Al", "height_ang": -3.01, "neighbours_ang": "2 Ni at 2.420, 1 Ni at 2.426, 1 Ni at 2.431, 4 Ni at 2.480, 1 Al at 2.792, 1 Al at 2.806, 2 Al at 2.825, 2 Al at 2.864", "bader_charge_e": 2.04}, {"element": "Ni", "height_ang": -3.0, "neighbours_ang": "1 Al at 2.396, 1 Al at 2.412, 2 Al at 2.437, 4 Al at 2.480, 2 Ni at 2.811, 2 Ni at 2.820, 2 Ni at 2.864", "bader_charge_e": -2.09}, {"element": "Al", "height_ang": -1.07, "neighbours_ang": "1 Ni at 2.391, 1 Ni at 2.396, 1 Ni at 2.412, 1 Ni at 2.463, 2 Ni at 2.480, 1 Ni at 2.497, 1 Al at 2.606, 1 Al at 2.792, 1 Al at 2.806, 2 Al at 2.864", "bader_charge_e": 1.92}, {"element": "Ni", "height_ang": -1.06, "neighbours_ang": "1 Al at 2.391, 2 Al at 2.420, 1 Al at 2.463, 2 Al at 2.480, 1 Al at 2.497, 1 Ni at 2.555, 2 Ni at 2.811, 2 Ni at 2.864", "bader_charge_e": -1.87}, {"element": "Al", "height_ang": 3.02, "neighbours_ang": "2 Ni at 2.420, 2 Ni at 2.429, 4 Ni at 2.480, 1 Al at 2.792, 1 Al at 2.806, 2 Al at 2.826, 2 Al at 2.864", "bader_charge_e": 2.04}], "cell_ang": [[2.864, 0.0, 0.0], [0.0, 4.05, 0.0], [-0.805, 1.167, 21.752]], "atoms_ang": ["Ni 0.000 2.025 0.907", "Al 1.433 4.049 0.907", "Ni 0.002 4.048 2.868", "Al 1.434 2.023 2.873", "Ni 0.004 2.022 4.841", "Al 1.435 4.048 4.832", "Ni 0.001 4.050 6.804", "Al 1.432 2.025 6.803", "Ni -0.001 2.026 8.754", "Al 1.446 4.040 8.735", "Ni 2.062 3.190 10.883", "Al 0.615 1.175 10.902", "Ni 2.060 1.166 12.833", "Al 0.629 3.191 12.833", "Ni 2.057 3.193 14.795", "Al 0.626 1.167 14.805", "Ni 2.058 1.167 16.769", "Al 0.626 3.192 16.763", "Ni 2.060 3.191 18.729", "Al 0.628 1.166 18.730", "Ni 2.060 1.166 20.694", "Al 0.628 3.191 20.694"]}}, "energy_at_the_straight_path's_end_mJ_per_m2": {"r2SCAN": 927, "PBEsol": 917, "RPBE": 830, "LDA": 970}, "perfect_crystal_r2SCAN": {"space_group": "Pm-3m (221)", "unstrained_cell_to_which_the_indices_refer": {"a_ang": 2.864, "b_ang": 2.864, "c_ang": 2.864, "alpha": 90.0, "beta": 90.0, "gamma": 90.0}, "bulk_modulus_at_fixed_shape_and_sites_GPa": 176, "stress_xx_yy_zz_GPa_tension_positive": [-5.0, -1.8, -10.7], "atoms": [{"element": "Ni", "neighbours_ang": "4 Al at 2.431, 4 Al at 2.480, 4 Ni at 2.821, 2 Ni at 2.864", "bader_charge_e": -2.02}, {"element": "Al", "neighbours_ang": "4 Ni at 2.431, 4 Ni at 2.480, 4 Al at 2.821, 2 Al at 2.864", "bader_charge_e": 2.02}]}, "run_times": ["r²SCAN relaxation of the perfect crystal, in the DFT code (2 atoms): 16 s on 8 vCPUs (AMD EPYC).", "a search of paths of slip on the learned potential PET-MAD (12 atoms): 21 s on 16 vCPUs (AMD EPYC).", "r²SCAN single points of the perfect crystal, in the DFT code (22 atoms): 382 s on 8 vCPUs (AMD EPYC).", "r²SCAN relaxations and single points along a slip, in the DFT code, 4 runs (22 atoms): 512 to 4,566 s each on 16 vCPUs (AMD EPYC 9755, Intel Xeon).", "PBEsol search for the perfect crystal's volume, in the DFT code (2 atoms): 5 s on 8 vCPUs (AMD EPYC).", "PBEsol single points on r²SCAN's structures, in the DFT code (22 atoms): 411 s on 16 vCPUs (Intel Xeon).", "RPBE search for the perfect crystal's volume, in the DFT code (2 atoms): 7 s on 8 vCPUs (AMD EPYC).", "RPBE single points on r²SCAN's structures, in the DFT code (22 atoms): 451 s on 16 vCPUs (Intel Xeon).", "LDA search for the perfect crystal's volume, in the DFT code (2 atoms): 6 s on 8 vCPUs (AMD EPYC).", "LDA single points on r²SCAN's structures, in the DFT code (22 atoms): 368 s on 16 vCPUs (AMD EPYC 9755)."]}